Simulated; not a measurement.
{"material": "amorphous Si₉₄Ti₆ oxynitride with 30% N", "family": "silicate, aluminate and oxynitride glasses", "design": {"Al": 0, "Mg": 0, "Sr": 0, "La": 0, "Y": 0, "Sc": 0, "Ta": 0, "Ti": 6, "nitrogen": 30}, "nominal_atomic_percent": {"Si": 34.32, "Ti": 2.19, "O": 44.44, "N": 19.05}, "method": "One small cell of this glass, which a learned potential quenched from the melt. r²SCAN in the DFT code relaxed the atoms without spin, in a cell whose volume the potential had set, and HSE06 was run on the result. A gap lies between a cell's highest filled and lowest empty levels at Γ, so tail and defect states count. The formation energy is from the elements' crystals and O₂ and N₂ molecules, with no correction. The quench is many orders of magnitude faster than any real melt's, and the glass has no hydrogen or pores, so a deposited film may be denser or lighter. This composition may crystallise, unmix or lose nitrogen when it is really melted.", "check_against_measurements": "None of these values has been checked against measurements.", "atoms_in_the_cell": {"N": 14, "O": 35, "Si": 27, "Ti": 1}, "shows_crystalline_order": false, "formation_energy_ev_per_atom": -2.288, "r2scan_gap_ev": 1.78, "hse06_gap_ev": 2.928, "relaxation": {"converged": true, "steps": 6, "energy_change_ev": -0.117, "largest_force_left_ev_per_angstrom": 0.04}, "structure_from_the_learned_potential": {"cubic_cell_side_angstrom": 10.071, "positions_angstrom": {"N": [[8.351, 1.391, 6.049], [1.525, 2.815, 0.576], [9.652, 3.483, 8.007], [8.016, 9.116, 3.886], [4.58, 4.981, 7.586], [2.163, 3.56, 3.443], [1.276, 5.466, 1.252], [5.497, 2.361, 6.828], [9.599, 4.112, 2.372], [4.575, 4.965, 3.926], [0.035, 7.528, 5.145], [0.888, 1.16, 8.476], [1.177, 2.064, 5.913], [5.899, 0.021, 6.417]], "O": [[2.364, 8.835, 4.621], [3.238, 0.503, 7.081], [2.821, 9.121, 2.021], [2.542, 7.013, 6.551], [2.231, 5.5, 8.664], [3.704, 1.636, 4.882], [7.224, 5.031, 8.122], [5.616, 8.138, 4.975], [9.186, 9.626, 9.757], [7.395, 1.097, 8.51], [0.389, 8.967, 2.873], [2.146, 6.283, 4.001], [6.624, 6.744, 3.217], [9.418, 6.242, 7.494], [6.608, 5.604, 5.663], [9.149, 6.857, 2.432], [9.028, 2.066, 0.204], [3.347, 7.118, 0.336], [3.648, 4.564, 0.751], [8.968, 5.449, 10.038], [4.932, 2.789, 9.409], [4.522, 1.539, 1.671], [0.254, 8.709, 7.567], [8.437, 1.849, 3.425], [1.656, 1.008, 3.405], [7.916, 8.317, 6.581], [2.587, 4.593, 5.889], [7.174, 4.223, 3.543], [4.499, 9.482, 0.167], [1.795, 9.034, 9.687], [2.946, 2.881, 7.894], [9.252, 3.728, 5.129], [6.911, 0.498, 0.862], [5.768, 7.324, 7.483], [5.596, 9.257, 2.589]], "Si": [[6.29, 8.437, 6.422], [8.61, 3.529, 3.617], [2.586, 5.694, 0.2], [1.798, 7.387, 5.132], [0.511, 9.608, 8.888], [2.06, 1.613, 7.328], [8.252, 0.66, 4.478], [3.101, 8.688, 0.498], [6.067, 5.719, 7.19], [8.106, 0.785, 9.911], [6.877, 1.307, 7.023], [4.508, 1.05, 6.192], [6.128, 5.384, 4.077], [1.208, 3.842, 1.982], [1.855, 9.504, 3.226], [9.665, 2.709, 6.344], [2.169, 2.137, 4.446], [3.002, 4.891, 4.273], [9.653, 5.617, 1.472], [4.567, 3.289, 7.914], [9.402, 7.667, 6.72], [0.289, 2.495, 9.411], [5.384, 0.19, 1.318], [6.426, 8.306, 3.583], [9.405, 7.998, 3.6], [2.963, 5.541, 7.186], [8.841, 5.028, 8.432]], "Ti": [[3.603, 2.769, 0.604]]}}, "structure_relaxed_by_dft": {"cubic_cell_side_angstrom": 10.071, "positions_angstrom": {"N": [[8.358, 1.388, 6.045], [1.554, 2.828, 0.577], [9.659, 3.494, 8.012], [7.987, 9.106, 3.888], [4.577, 4.978, 7.545], [2.164, 3.564, 3.448], [1.283, 5.469, 1.263], [5.506, 2.336, 6.857], [9.604, 4.112, 2.377], [4.563, 4.993, 3.98], [0.03, 7.551, 5.141], [0.908, 1.159, 8.488], [1.197, 2.058, 5.914], [5.917, 0.012, 6.374]], "O": [[2.358, 8.83, 4.614], [3.257, 0.479, 7.083], [2.812, 9.111, 2.024], [2.538, 7.026, 6.556], [2.223, 5.49, 8.661], [3.716, 1.664, 4.9], [7.224, 5.013, 8.11], [5.609, 8.099, 4.963], [9.177, 9.624, 9.758], [7.39, 1.086, 8.511], [0.366, 8.993, 2.87], [2.123, 6.281, 4.006], [6.617, 6.733, 3.182], [9.411, 6.259, 7.5], [6.637, 5.63, 5.659], [9.163, 6.854, 2.433], [9.041, 2.063, 0.201], [3.354, 7.116, 0.33], [3.659, 4.585, 0.766], [8.99, 5.443, 10.027], [4.925, 2.794, 9.416], [4.527, 1.553, 1.69], [0.237, 8.721, 7.568], [8.436, 1.833, 3.428], [1.663, 1.014, 3.401], [7.912, 8.316, 6.568], [2.53, 4.601, 5.901], [7.171, 4.213, 3.555], [4.474, 9.503, 0.164], [1.768, 9.02, 9.701], [2.967, 2.86, 7.887], [9.276, 3.715, 5.119], [6.903, 0.497, 0.869], [5.768, 7.323, 7.471], [5.575, 9.257, 2.586]], "Si": [[6.292, 8.415, 6.395], [8.607, 3.529, 3.618], [2.591, 5.697, 0.193], [1.8, 7.384, 5.131], [0.5, 9.606, 8.894], [2.08, 1.593, 7.324], [8.228, 0.652, 4.484], [3.093, 8.686, 0.495], [6.071, 5.723, 7.178], [8.107, 0.786, 9.918], [6.889, 1.285, 7.021], [4.52, 1.047, 6.192], [6.122, 5.378, 4.089], [1.217, 3.85, 1.993], [1.849, 9.502, 3.228], [9.688, 2.718, 6.345], [2.193, 2.14, 4.433], [2.99, 4.901, 4.293], [9.653, 5.608, 1.47], [4.576, 3.3, 7.91], [9.394, 7.677, 6.714], [0.312, 2.5, 9.429], [5.363, 0.204, 1.321], [6.398, 8.282, 3.567], [9.395, 8.003, 3.594], [2.948, 5.54, 7.179], [8.836, 5.043, 8.426]], "Ti": [[3.629, 2.798, 0.613]]}}, "run_times": ["a learned potential's quench at 7 K/ps in LAMMPS, 4 melts to a run, 4 runs (397 to 400 atoms): 4,153 to 4,520 s each on 4 vCPUs (AMD EPYC).", "a learned potential's quench of 6 small cells in LAMMPS (82 atoms): 222 s on 4 vCPUs (AMD EPYC).", "r²SCAN relaxation, 6 runs (77 to 82 atoms): 24 to 50 s each on 16 vCPUs (AMD EPYC).", "r²SCAN single point, 6 runs (77 to 82 atoms): 6 to 12 s each on 16 vCPUs (AMD EPYC).", "HSE06 single point, 6 runs (77 to 82 atoms): 17 to 22 s each on 16 vCPUs (AMD EPYC)."]}